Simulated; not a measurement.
{"formula": "La3NiIn5", "space_group": "P-62m", "property": "plasma frequency and Fermi velocity", "method": {"name": "r²SCAN", "program": "The DFT code and BoltzTraP2 26.3.1", "known_error": "In our tests on 28 metals, its plasma frequencies missed the measured ones by 13% in the median and were mostly too high, most of all in the magnets Fe and FeSn, at 1.7 and 2.6 times the measured."}, "notes": ["BoltzTraP2 interpolated the bands from 209 irreducible k-points. The sums over the Fermi surface are at 300 K, without spin–orbit coupling. The plasma frequency is Drude's, unscreened. All electrons are taken to have one mean free path λ, which isn't calculated. Correlations that make electrons heavier are left out."], "values": {"plasma_frequency_eV": 2.12, "rms_fermi_velocity_1e5_m_per_s": 3.14, "resistivity_times_mean_free_path_1e-16_ohm_m2": 38.0, "lowest_plasma_frequency_eV": 1.9, "highest_plasma_frequency_eV": 2.22, "resistivity_times_mean_free_path_along_best_axis_1e-16_ohm_m2": 36.9, "resistivity_times_mean_free_path_along_worst_axis_1e-16_ohm_m2": 38.5}, "structure": {"cell": {"a": 7.691, "c": 4.661}, "sites": [["La", "3f", 0.3865, 0, 0], ["Ni", "1a", 0, 0, 0], ["In", "2d", "1/3", "2/3", 0.5], ["In", "3g", 0.7678, 0, 0.5]], "relaxed_in": "r²SCAN", "starting_structure": "a guess, made by putting other elements into a known structure and scaling its cell"}, "ground_state": {"method": "r²SCAN", "program": "dft", "energy_above_hull_meV_per_atom": 9, "magnetic_order": "none"}, "notes_on_the_results": {"notes": ["The plasma frequency is 2.22 eV in the ab plane and 1.90 along c, with a root mean square of 2.12. On their own k-mesh, these sums have 0.46 states per eV and atom at the Fermi level.", "The resistivity times λ is 38.5 × 10⁻¹⁶ Ω m² in the ab plane and 36.9 along c, with a harmonic mean of 38.0."]}, "run_times": {"this_property": ["r²SCAN single point with band energies (9 atoms, 225 k-points, bands at 42 k-points): 26 s on 4 vCPUs (Intel Xeon).", "r²SCAN single point with band energies, 4 runs (9 atoms, 225 k-points): from 12 s (bands at 96 k-points) to 33 s (bands at 320 k-points) on 16 vCPUs (AMD EPYC), summing to 97 s.", "BoltzTraP2, band interpolation and Boltzmann transport, 3 runs (9 atoms, 7 bands): from 2 s (96 irreducible k-points) to 3 s (209 irreducible k-points) on 4 vCPUs (Intel Xeon), summing to 8 s.", "Together these used 28 vCPU-minutes."]}}